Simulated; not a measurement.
{"film": "amorphous In–Zn oxide (In:Zn = 2:1)", "defect": "an added N₂ molecule", "series": "N₂ molecules in amorphous In–Zn oxide (In:Zn = 2:1), from site to site", "method": "Plane-wave PAW DFT in our DFT code, at the one k-point (¼, ¼, ¼) and at the film's own fixed lattice. r²SCAN found the structures, with the middle of a smooth cutoff at 330 eV in the searches and then at 540 eV. HSE06, DD-PBE0 and HISS are single points at those structures, at 510 eV. DD-PBE0 has 1/ε∞ = 0.246 of exact exchange, by the film's calculated ε∞, and HISS is a double range-separated hybrid. An even number of electrons was relaxed without spin, and then tested for a lower magnetic state in r²SCAN, but not in the hybrids. \"HSE06, relaxed\" is no single point, but has each structure converged again in HSE06. At each charge DFT relaxed starting structures about the site. Where a first round of those gave a form of the wanted sort, with an even number of electrons, a learned potential proposed more. The lowest form of that sort was taken, which needn't be the lowest in the cell. Where hops were searched, it then settled, step by step, into any lower minimum that it reaches with its charge kept, either over less than 0.2 eV or, if that minimum is no hop away, by a way no higher than its lowest hop. The film wasn't annealed about it. Only whole, neutral N₂ was searched. The first starts lay within about 3.5 Å of the chosen O, and were followed wherever they relaxed to. No dispersion correction was added, which would lower a molecule's energy in the film. Its turning and rattling are treated as harmonic vibrations, which is crude in a wide void. A formation energy counts from the free molecule at rest. The edges are from a 2×2×2 mesh through Γ. Electrons that spread over more than a quarter of the atoms are the band's, and give no value. Atoms' charges and spins, lengths and harmonic wavenumbers are r²SCAN's, the last with all but the defect's own atoms held. A free energy adds the ideal gases, those atoms' modes and an O₂'s spin states, less the chosen O's three modes for each O of the film that those atoms include or replace, and no other change in the film's vibrations or edges. To see whether the glass itself had relaxed, each of r²SCAN's forms was undone and relaxed, which can miss a gain. A form one hop away wasn't, and may include one. It's the end of a hop that was recorded, and others may end lower. In, Ga and Zn count as bonded to O, F or N within 2.65, 2.35 and 2.5 Å, and to Cl within 0.35 more. Two anions are bonded within 2.1 Å, or 2.3 with Cl. A metal's count of O leaves out an added O₂. Its bond to O is broken or made if it passes that length by 0.15 Å on both sides. Coordinates are in Å from the middle of the defect's anions, or from the O that has most of a lone hole, as are a form's distances to the chosen site and to other forms. The film's change leaves out any atom that is added or taken out, with its bonds.", "film's_making": "The film is modelled by 8 cubic, periodic and stoichiometric cells of 168 atoms, with no surface and no hydrogen of their own. A learned potential cooled each from a melt, at 30 K/ps from 1,900 to 700 K, at no pressure. Most compositions were cooled more slowly, but those like this one then tend to crystallise. r²SCAN relaxed the cells to zero pressure, though a cube keeps a shear stress of about 1 GPa, and aged them: it put a vacancy (neutral, and +2) or a proton at each O, or a hydride beside each metal atom, relaxed, undid that and relaxed again, and kept any form that was over 0.04 eV lower with no O–O or metal–metal bond. A wider search can still find lower ones. A sputtered or ALD film isn't made so, and its structure may differ.", "known_errors": "At 30 sites of ten such defects in three compositions, r²SCAN's search was repeated with up to twice the starts and other random shakes. Of their 55 forms, 51 kept their energy within 0.05 eV. The other four differed by 0.3 to 0.5 eV (20 to 35% of r²SCAN's mean gap), two each way, so a search can miss a lower form. In cells four times as large, relaxed again in r²SCAN at the lower cutoff and with no new search, 55 formation energies moved by 0.13 eV, and 39 levels by 0.12 (root mean squares; both about 9% of that gap). Those of charged added O, of two holes and of two trapped electrons moved by up to 0.5. At the same structures, 16 r²SCAN levels differed in VASP by 0.04 eV, and 47 formation energies by 0.08 (root mean squares; 3 and 6% of that gap).", "lab_check": "No energy or level of this defect in an amorphous film was compared with a measurement, so those and their trends with composition are unchecked.", "cell": {"atoms": "In48 Zn24 O96", "side_Å": 13.02, "film's_density_g/cm³": 6.48}, "site": "cell 4, site 95, an O that was chosen beside its cell's widest void", "cell's_gap_eV": {"r²SCAN": 0.88, "HSE06": 1.9, "DD-PBE0": 2.55, "HISS": 2.79, "HSE06, relaxed": 1.97}, "charges": [{"charge": "0", "starting_structures": "27", "it_is": "an N₂ molecule", "bonds": ["N–N at 1.096 Å"], "its_anions": [{"atom": "N", "its_metals_(and_how_many_O_each_has)": "In at 2.61 Å (5 O)", "Bader_charge_e": -0.12}, {"atom": "N", "its_metals_(and_how_many_O_each_has)": "none", "Bader_charge_e": -0.02}], "from_the_chosen_site_Å": 2.47, "film's_change": {"furthest_move": "O by 1.40 Å", "move_over_0.5_Å": "2 O and 1 Zn", "bonds_broken": "1 In–O and 2 Zn–O", "bonds_made": "1 In–O and 1 Zn–O"}, "its_own_atoms'_wavenumbers_cm⁻¹": [2349, 278, 265, 229, 195, 148], "formation_energy_eV": {"r²SCAN": 1.25, "HSE06": 1.66, "DD-PBE0": 1.64, "HISS": 1.47, "HSE06, relaxed": 1.67}, "to_add_for_a_free_energy_eV": {"against": "1 bar of N₂"}}], "note_on_the_runs": "A run of rough relaxations has up to four, with the time of all and the steps of the longest.", "run_times": ["rough r²SCAN relaxations of a search, in our DFT code, 9 runs (168 to 170 atoms): 55 to 1,265 s each on 4 vCPUs (AMD EPYC, Intel Xeon).", "relaxations with a learned potential, and not DFT (170 atoms): 7 s on one shared H100.", "r²SCAN relaxation and single point, in our DFT code, 3 runs (168 to 170 atoms): 150 to 342 s each on 8 vCPUs (AMD EPYC, AMD EPYC 9755).", "single points in HSE06, DD-PBE0, HISS, with the search for lower states, in our DFT code (170 atoms): 49 s on one H100.", "HSE06 relaxation and single point, in our DFT code (170 atoms): 29 s on one H100.", "r²SCAN force constants by finite differences, in our DFT code, 2 runs (168 to 170 atoms): 208 to 605 s each on 8 vCPUs (AMD EPYC, AMD EPYC 9755).", "the molecule N₂ in each method, with its modes, in our DFT code (2 atoms): 221 s on 8 vCPUs (AMD EPYC 9755).", "single points in HSE06, DD-PBE0, HISS, with the search for lower states, in our DFT code (168 atoms): 42 s on one H200.", "HSE06 relaxation and single point, in our DFT code (168 atoms): 23 s on one H200.", "single points in r²SCAN, HSE06, DD-PBE0, HISS, with the search for lower states, in our DFT code (168 atoms): 123 s on one H200.", "single points in HSE06, with the search for lower states, in our DFT code (168 atoms): 38 s on one H200."]}